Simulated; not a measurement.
{"material": "Pmmn TaNi₃(010) on I4₁/amd NbBO₄(110)", "family": "metals on semiconductors and insulators", "design": {"substrate": "NbBO4", "film": "TaNi3", "fit": 1}, "method": "One abrupt interface between two stoichiometric slabs in vacuum, at 0 K, with the film strained to the substrate. Indices are on the axes of each space group's standard setting. Each crystal was relaxed beforehand in r²SCAN+rVV10 in VASP. The learned potential PET-MAD ranked its faces and endings, and with D3 chose the arrangement, and but for magnetic metals and some other magnets set the film's thinning and inner displacements and each slab's far face, which DFT holds as they are. r²SCAN+rVV10 in our DFT code (PAW, 480 eV, dipole correction) relaxed up to 6 Å on each side of the interface, and the same atoms of each slab alone, for up to three pairs of endings. The values are those of the pair with the highest work of separation less the cost of its two cuts, which is the potential's less what the bare slabs gain in DFT. That pair's bare substrate is then looked up in a table, made once beforehand, of the slabs that this library's calculations relaxed for the same cut of that face. The lowest in the same cell and on the same k-mesh is taken, unless one on another mesh, or in a smaller cell that tiles this one, is clearly lower. Any with more paired anions is passed over. The table's slab is run as it stands, in this cell and on this k-mesh, and here it's 0.08 J/m² lower than the search's own. So the work of separation, the substrate's bare levels and the dipole are that slab's. The bare film is the search's own, and may not be its lowest. The field that carries the joined cell's band edges to the interface is still fitted with the search's own slab. Band edges are those of the unstrained bulk crystals in HSE06, plus any spin–orbit shift, lined up by the atoms' potentials in each slab's middle, and followed to the interface along any field there. The spin–orbit shifts of NbBO₄ are from r²SCAN in VASP.", "check_against_measurements": {"summary": "The barriers were compared with published measurements on 249 pairs, whatever face was measured and with a pair's two barriers related by its measured gap, and were 0.45 eV off for electrons and 0.53 for holes (root mean square), with the largest misses on wide gaps. Their differences between two substrates under one metal beat predicting none, though for electrons only narrowly without the gaps of over 5 eV, but those between two metals on one substrate didn't: they were 0.44 eV off against 0.38, though 70% of those measured at 0.2 eV or more had the right sign. The works were compared with those of 62 pairs, mostly from liquid drops on ceramics or glass and then raised by 28% (the median by which the solid metals' calculated surface energies exceed their liquids' measured surface tensions), and were 0.76 J/m² too high on average, most of all on nitrides, SiC and diamond, and their differences were worse than predicting none (1.04 against 0.54 J/m²). The dipole is unchecked. Where two metals' barriers were calculated to differ by 0.65 eV or more, the measured difference was typically a third of that, so a ranking of metals is the calculation's, and may not hold in real contacts. The 25 electron barriers that were calculated at 0.6 eV or less, with 1.5 eV or more for holes, were 0.5 eV too low on average. About a fifth of the library was added after this comparison: most of its magnets, ordered alloys and semimetals, every crystal of over 24 atoms, and those with Pr, Nd or a noble gas. Eleven electron barriers with those metals, seven of them Cr's, were then 0.77 eV off, or 0.43 without Cr on BN, which was 2.2 eV too low. Three more were stopped unfinished.", "properties": {"electron barrier": {"bar": "missed, with an error in a change of substrate of 0.63 eV, against a bar of 0.40 and 1.31 for predicting no change", "least_change_taken_as_resolved": "0.65 eV"}, "hole barrier": {"bar": "missed, with an error in a change of substrate of 0.80 eV, against a bar of 0.40 and 1.71 for predicting no change", "least_change_taken_as_resolved": "0.8 eV"}}, "failed": {"a barrier's change between two metals on one substrate": "an error of 0.44 eV, against a bar of 0.40 and 0.38 for predicting no change", "work of separation": "an error in a change of 1.04 J/m², against a bar of 0.45 and 0.54 for predicting no change"}}, "known_limit": "Against measurements of liquid metals on crystals with a gap, this method's works of separation did worse than predicting no change. They are those of ideal, clean faces, and can be many times the measured ones, above all on diamond, SiC and nitrides.", "warnings": ["Nothing tests how far the two crystals would react in time, or whether this interface could be grown. Other faces, endings or oxygen contents can give very different values."], "caution": "Some of these results are doubtful; see the notes after them.", "substrate": {"formula": "NbBO4", "space_group": "I4_1/amd", "lattice_lengths_A": [6.216, 6.216, 5.482], "face": "(110)", "cells_in_the_ending": 1, "outer_planes_before_relaxing": "O₂, NbB at 0.8 Å, O₂ at 1.6 Å, O₂ at 2.2 Å", "on_the_relaxed_bare_face": "each element's outermost atom lies at a depth of 0.0 Å for O, 1.3 Å for B and 1.4 Å for Nb", "hse06_gap_eV": 4.3, "r2scan_rvv10_gap_without_spin_orbit_coupling_eV": 3.18, "spin_orbit_coupling_included": true, "bare_ionisation_energy_eV": 9.6, "bare_electron_affinity_eV": 5.3}, "film": {"formula": "TaNi3", "space_group": "Pmmn", "lattice_lengths_A": [4.198, 5.043, 4.493], "face": "(010)", "cells_in_the_ending": 1, "outer_planes_before_relaxing": "TaNi, Ni₂ at 1.3 Å, TaNi at 2.5 Å", "on_the_relaxed_bare_face": "each element's outermost atom lies at a depth of 0.0 Å for Ni and 0.2 Å for Ta", "note": "The lattice lengths are the unstrained crystal's, and the bare levels the strained film's.", "bare_work_function_eV": 3.87}, "fit": "4 cells of TaNi₃(010) on 3 of NbBO₄(110), with [001] along [1-10], in 72.3 Å² and 224 atoms; the film is strained by −2.1% and −2.2% in the plane and +1.9% along its normal", "values": {"electron_barrier_eV": 0.46, "hole_barrier_eV": 3.84, "work_of_separation_J_per_m2": 2.16, "shortest_distance_across_A": 1.88, "interface_dipole_eV": -1.89}, "standard_errors": {}, "definitions": {"electron_barrier_eV": "The substrate's conduction edge less the Fermi level.", "hole_barrier_eV": "The Fermi level less the substrate's valence edge.", "work_of_separation_J_per_m2": "The energy to part the interface into two relaxed slabs, with the film still strained.", "shortest_distance_across_A": "The shortest distance between an atom of the substrate and one of the film.", "interface_dipole_eV": "How far joining raises the film's levels against the substrate's, from where a common vacuum level puts them."}, "search": ["the learned potential PET-MAD, with D3's dispersion, relaxed 30 placings of 3 pairs of endings, and has a work of separation of 2.26 J/m² for this one, against its own bare slabs", "NbBO₄ ends, before relaxing and in one cell of its face, in O₂, NbB at 0.8 Å, O₂ at 1.6 Å, O₂ at 2.2 Å", "TaNi₃ ends, before relaxing and in one cell of its face, in TaNi, Ni₂ at 1.3 Å, TaNi at 2.5 Å"], "other_endings": ["with TaNi₃ ending in Ni₂, TaNi at 1.3 Å, Ni₂ at 2.5 Å, the search's own cells rank 0.39 J/m² behind in the same DFT, and that pair was taken no further", "with TaNi₃ ending in Ni, TaNi at 1.3 Å, Ni₂ at 2.5 Å (the cut goes through a plane of Ni₂, and leaves it partly filled, with Ni), the search's own cells rank 0.49 J/m² behind in the same DFT, and that pair was taken no further"], "bonding": "shortest distance across 1.88 Å (Ni–O, the film's atom first); contacts within 1.17 times their covalent radii and 0.7 Å of both atoms' shortest: Ni–O 6.9 per nm² at 1.88–2.20 Å, Ta–O 8.3 per nm² at 2.04–2.26 Å, Ni–Nb 4.1 per nm² at 2.46–2.58 Å", "structure": {"cell_A": [[-7.459, 4.652, 0.0], [-0.622, -9.304, 0.0], [0.0, 0.0, 43.2]], "symbols": "O O Nb B O O O O Nb B O O O O Nb B O O O O Nb B O O O O Nb B O O O O Nb B O O O O Nb B O O O O Nb B O O O O Nb B O O O O Nb B O O O O Nb B O O O O Nb B O O O O Nb B O O O O Nb B O O O O Nb B O O O O Nb B O O O O Nb B O O O O Nb B O O O O Nb B O O O O Nb B O O O O Nb B O O O O Nb B O O O O Nb B O O O O Nb B O O Ni Ni Ta Ni Ni Ni Ta Ni Ni Ni Ta Ni Ni Ni Ta Ni Ni Ni Ta Ni Ni Ni Ta Ni Ni Ni Ta Ni Ni Ni Ta Ni Ni Ni Ta Ni Ni Ni Ta Ni Ni Ni Ta Ni Ni Ni Ta Ni Ni Ni Ta Ni Ni Ni Ta Ni Ni Ni Ta Ni Ni Ni Ta Ni Ni Ni Ta Ni Ni Ni Ta Ni Ni Ni Ta Ni Ni Ni Ta Ni", "substrate_atoms": 144, "positions_from_the_learned_potential_A": [[-6.46, 1.04, 6.58], [-3.88, -1.05, 6.57], [-2.59, 0.0, 7.55], [-6.32, 2.32, 7.32], [-7.56, 2.06, 8.19], [-2.82, -2.05, 8.2], [-1.71, -4.28, 8.9], [-1.19, -0.37, 8.91], [-1.45, -2.32, 9.66], [-0.62, -9.3, 9.7], [-3.05, -3.43, 10.47], [-7.3, 3.43, 10.46], [-2.43, -1.23, 11.08], [-0.47, -3.43, 11.08], [-6.32, 2.33, 11.86], [-2.59, -0.0, 11.86], [-3.76, -0.4, 12.65], [-6.6, 0.4, 12.65], [-0.28, -1.93, 13.28], [-2.62, -2.72, 13.28], [-0.0, -0.0, 14.06], [-1.45, -2.33, 14.06], [-1.61, -1.1, 14.85], [-1.29, -3.55, 14.85], [-6.16, 1.1, 15.47], [-4.2, -1.1, 15.47], [-2.59, -0.0, 16.26], [-6.32, 2.33, 16.26], [-7.49, 1.93, 17.05], [-2.87, -1.93, 17.05], [-1.73, -4.25, 17.67], [-1.17, -0.4, 17.67], [-1.45, -2.33, 18.46], [-0.0, -0.0, 18.46], [-3.07, -3.43, 19.25], [-7.3, 3.43, 19.26], [-2.44, -1.23, 19.87], [-0.49, -3.42, 19.91], [-6.31, 2.35, 20.63], [-2.59, -0.01, 20.65], [-3.74, -0.43, 21.46], [-6.64, 0.43, 21.51], [-0.22, -1.93, 22.17], [-2.58, -2.8, 22.02], [-2.88, -4.66, 22.86], [-1.49, -2.28, 22.82], [-1.85, -1.04, 23.45], [-1.22, -3.38, 23.78], [-1.9, -8.26, 6.58], [-6.16, 3.6, 6.57], [-5.49, -4.65, 7.55], [-1.76, -6.98, 7.32], [-3.0, -7.24, 8.19], [-5.09, 2.6, 8.2], [-3.99, 0.37, 8.9], [-4.1, -5.02, 8.91], [-4.35, -6.98, 9.66], [-2.9, -4.65, 9.7], [-5.33, 1.22, 10.47], [-2.75, -5.87, 10.46], [-5.33, -5.88, 11.08], [-2.75, 1.23, 11.08], [-1.76, -6.98, 11.86], [-5.49, -4.65, 11.86], [-6.66, -5.05, 12.65], [-1.42, 0.4, 12.65], [-3.18, -6.58, 13.28], [-4.9, 1.93, 13.28], [-2.9, -4.65, 14.06], [-3.73, 2.33, 14.06], [-4.51, -5.75, 14.85], [-3.57, 1.1, 14.85], [-1.6, -8.21, 15.47], [-6.48, 3.55, 15.47], [-5.49, -4.65, 16.26], [-1.76, -6.98, 16.26], [-2.94, -7.38, 17.05], [-5.15, 2.72, 17.05], [-4.01, 0.4, 17.67], [-4.07, -5.05, 17.67], [-3.73, 2.33, 18.46], [-2.9, -4.65, 18.46], [-5.35, 1.22, 19.26], [-2.74, -5.87, 19.26], [-5.32, -5.87, 19.87], [-2.77, 1.23, 19.89], [-1.75, -6.99, 20.63], [-5.49, -4.67, 20.69], [-6.64, -5.11, 21.47], [-1.42, 0.4, 21.42], [-3.09, -6.63, 22.19], [-4.84, 1.94, 22.04], [-5.19, 0.06, 22.78], [-4.31, -7.0, 22.85], [-4.54, -5.74, 23.64], [-3.62, 1.06, 23.7], [-4.18, -3.61, 6.58], [-1.6, -5.7, 6.57], [-0.31, -4.65, 7.55], [-4.04, -2.33, 7.32], [-5.28, -2.59, 8.19], [-0.54, -6.7, 8.2], [-6.89, -4.28, 8.9], [-6.37, -0.37, 8.91], [-6.63, -2.32, 9.66], [-5.18, 0.0, 9.7], [-0.77, -8.08, 10.47], [-5.02, -1.22, 10.46], [-7.61, -1.23, 11.08], [-5.65, -3.43, 11.08], [-4.04, -2.33, 11.86], [-0.31, -4.65, 11.86], [-1.48, -5.05, 12.65], [-4.32, -4.25, 12.65], [-5.46, -1.93, 13.28], [-7.8, -2.72, 13.28], [-5.18, -0.0, 14.06], [-6.63, -2.33, 14.06], [-6.79, -1.1, 14.85], [-6.47, -3.55, 14.85], [-3.88, -3.55, 15.47], [-1.92, -5.75, 15.47], [-0.31, -4.65, 16.26], [-4.04, -2.33, 16.26], [-5.21, -2.72, 17.05], [-0.59, -6.58, 17.05], [-6.91, -4.25, 17.67], [-6.35, -0.4, 17.67], [-6.63, -2.33, 18.46], [-5.18, -0.0, 18.46], [-0.79, -8.07, 19.23], [-5.02, -1.23, 19.26], [-7.6, -1.21, 19.89], [-5.67, -3.42, 19.93], [-4.05, -2.34, 20.65], [-0.32, -4.65, 20.68], [-1.44, -5.08, 21.5], [-4.32, -4.27, 21.49], [-5.49, -1.87, 22.17], [-7.76, -2.84, 21.99], [-0.05, -0.0, 22.84], [-6.65, -2.43, 22.84], [-7.28, -1.41, 23.71], [-6.29, -3.65, 23.55], [-0.88, -4.39, 36.62], [-1.04, -1.87, 36.63], [-6.63, 1.61, 35.42], [-2.69, -3.27, 35.5], [-1.05, -1.86, 34.14], [-0.93, -4.36, 34.12], [-2.81, -3.19, 32.9], [-6.72, 1.67, 32.87], [-0.93, -4.36, 31.61], [-1.04, -1.87, 31.59], [-6.62, 1.61, 30.31], [-2.71, -3.26, 30.32], [-1.07, -1.88, 29.06], [-0.92, -4.37, 29.06], [-2.86, -3.21, 27.73], [-6.76, 1.69, 27.71], [-0.95, -4.38, 26.59], [-1.16, -1.83, 26.52], [-7.01, 1.6, 25.15], [-2.73, -3.32, 25.11], [-4.61, -2.07, 36.62], [-4.77, 0.45, 36.63], [-2.9, -0.71, 35.42], [-6.42, -0.94, 35.5], [-4.78, 0.46, 34.14], [-4.66, -2.04, 34.12], [-6.54, -0.86, 32.9], [-2.99, -0.66, 32.87], [-4.66, -2.04, 31.61], [-4.77, 0.45, 31.59], [-2.89, -0.72, 30.31], [-6.43, -0.92, 30.31], [-4.77, 0.48, 29.06], [-4.66, -2.03, 29.01], [-6.5, -0.86, 27.73], [-3.02, -0.63, 27.71], [-4.58, -2.05, 26.35], [-4.8, 0.48, 26.54], [-2.89, -0.5, 25.11], [-6.13, -0.69, 25.0], [-2.44, 1.42, 36.62], [-3.21, -5.36, 36.63], [-1.34, -6.53, 35.42], [-4.24, 2.55, 35.5], [-3.22, -5.35, 34.14], [-2.48, 1.45, 34.12], [-4.37, 2.62, 32.9], [-1.43, -6.47, 32.87], [-2.48, 1.45, 31.61], [-3.22, -5.36, 31.59], [-1.33, -6.54, 30.33], [-4.26, 2.57, 30.32], [-3.21, -5.37, 29.04], [-2.49, 1.46, 29.04], [-4.37, 2.66, 27.72], [-1.42, -6.48, 27.77], [-2.44, 1.48, 26.5], [-3.17, -5.4, 26.35], [-1.09, -6.53, 25.25], [-4.5, 2.41, 25.2], [-6.17, 3.75, 36.62], [-6.94, -3.04, 36.63], [-5.07, -4.2, 35.42], [-0.51, 0.22, 35.5], [-6.95, -3.03, 34.14], [-6.21, 3.78, 34.12], [-0.64, 0.3, 32.9], [-5.16, -4.14, 32.87], [-6.21, 3.78, 31.61], [-6.95, -3.03, 31.59], [-5.05, -4.21, 30.3], [-0.53, 0.23, 30.33], [-6.93, -3.04, 29.08], [-6.22, 3.77, 29.02], [-0.64, 0.3, 27.78], [-5.16, -4.16, 27.7], [-6.27, 3.72, 26.38], [-6.89, -3.01, 26.56], [-5.18, -4.27, 25.1], [-1.13, -8.97, 25.21]], "relaxed_positions_A": [[-6.46, 1.04, 6.58], [-3.88, -1.05, 6.57], [-2.59, 0.0, 7.55], [-6.32, 2.32, 7.32], [-7.56, 2.06, 8.19], [-2.82, -2.05, 8.2], [-1.71, -4.28, 8.9], [-1.19, -0.37, 8.91], [-1.45, -2.32, 9.66], [-0.62, -9.3, 9.7], [-3.05, -3.43, 10.47], [-7.3, 3.43, 10.46], [-2.43, -1.23, 11.08], [-0.47, -3.43, 11.08], [-6.32, 2.33, 11.86], [-2.59, 0.0, 11.86], [-3.76, -0.4, 12.65], [-6.6, 0.4, 12.65], [-0.28, -1.93, 13.28], [-2.62, -2.72, 13.28], [0.0, 0.0, 14.06], [-1.45, -2.33, 14.06], [-1.61, -1.1, 14.85], [-1.29, -3.55, 14.85], [-6.16, 1.1, 15.47], [-4.2, -1.1, 15.47], [-2.59, 0.0, 16.26], [-6.32, 2.33, 16.26], [-7.49, 1.93, 17.05], [-2.87, -1.93, 17.05], [-1.73, -4.25, 17.67], [-1.17, -0.4, 17.67], [-1.45, -2.33, 18.46], [0.0, 0.0, 18.46], [-3.06, -3.42, 19.25], [-7.3, 3.43, 19.25], [-2.44, -1.23, 19.87], [-0.48, -3.41, 19.9], [-6.3, 2.34, 20.64], [-2.59, -0.0, 20.65], [-3.72, -0.42, 21.46], [-6.63, 0.44, 21.5], [-0.23, -1.91, 22.16], [-2.61, -2.72, 22.11], [-2.88, -4.64, 22.89], [-1.47, -2.26, 22.88], [-1.75, -0.98, 23.58], [-1.21, -3.38, 23.79], [-1.9, -8.26, 6.58], [-6.16, 3.6, 6.57], [-5.49, -4.65, 7.55], [-1.76, -6.98, 7.32], [-3.0, -7.24, 8.19], [-5.09, 2.6, 8.2], [-3.99, 0.37, 8.9], [-4.1, -5.02, 8.91], [-4.35, -6.98, 9.66], [-2.9, -4.65, 9.7], [-5.33, 1.22, 10.47], [-2.75, -5.87, 10.46], [-5.33, -5.88, 11.08], [-2.75, 1.23, 11.08], [-1.76, -6.98, 11.86], [-5.49, -4.65, 11.86], [-6.66, -5.05, 12.65], [-1.42, 0.4, 12.65], [-3.18, -6.58, 13.28], [-4.9, 1.93, 13.28], [-2.9, -4.65, 14.06], [-3.73, 2.33, 14.06], [-4.51, -5.75, 14.85], [-3.57, 1.1, 14.85], [-1.6, -8.21, 15.47], [-6.48, 3.55, 15.47], [-5.49, -4.65, 16.26], [-1.76, -6.98, 16.26], [-2.94, -7.38, 17.05], [-5.15, 2.72, 17.05], [-4.01, 0.4, 17.67], [-4.07, -5.05, 17.67], [-3.73, 2.33, 18.46], [-2.9, -4.65, 18.46], [-5.34, 1.23, 19.24], [-2.74, -5.87, 19.25], [-5.31, -5.86, 19.85], [-2.77, 1.24, 19.89], [-1.75, -6.97, 20.64], [-5.47, -4.66, 20.67], [-6.62, -5.1, 21.44], [-1.42, 0.41, 21.41], [-3.07, -6.62, 22.21], [-4.84, 1.98, 22.03], [-5.15, 0.09, 22.79], [-4.31, -6.97, 22.85], [-4.54, -5.74, 23.65], [-3.63, 1.08, 23.71], [-4.18, -3.61, 6.58], [-1.6, -5.7, 6.57], [-0.31, -4.65, 7.55], [-4.04, -2.33, 7.32], [-5.28, -2.59, 8.19], [-0.54, -6.7, 8.2], [-6.89, -4.28, 8.9], [-6.37, -0.37, 8.91], [-6.63, -2.32, 9.66], [-5.18, 0.0, 9.7], [-0.77, -8.08, 10.47], [-5.02, -1.22, 10.46], [-7.61, -1.23, 11.08], [-5.65, -3.43, 11.08], [-4.04, -2.33, 11.86], [-0.31, -4.65, 11.86], [-1.48, -5.05, 12.65], [-4.32, -4.25, 12.65], [-5.46, -1.93, 13.28], [-7.8, -2.72, 13.28], [-5.18, 0.0, 14.06], [-6.63, -2.33, 14.06], [-6.79, -1.1, 14.85], [-6.47, -3.55, 14.85], [-3.88, -3.55, 15.47], [-1.92, -5.75, 15.47], [-0.31, -4.65, 16.26], [-4.04, -2.33, 16.26], [-5.21, -2.72, 17.05], [-0.59, -6.58, 17.05], [-6.91, -4.25, 17.67], [-6.35, -0.4, 17.67], [-6.63, -2.33, 18.46], [-5.18, 0.0, 18.46], [-0.78, -8.07, 19.23], [-5.03, -1.22, 19.26], [-7.6, -1.21, 19.88], [-5.65, -3.41, 19.92], [-4.04, -2.33, 20.68], [-0.32, -4.64, 20.68], [-1.45, -5.06, 21.49], [-4.31, -4.25, 21.48], [-5.48, -1.86, 22.21], [-7.75, -2.82, 21.97], [-0.0, 0.01, 22.78], [-6.65, -2.42, 22.86], [-7.31, -1.48, 23.78], [-6.32, -3.69, 23.54], [-0.94, -4.49, 36.67], [-1.09, -1.97, 36.67], [-6.68, 1.52, 35.46], [-2.74, -3.36, 35.55], [-1.1, -1.96, 34.18], [-0.98, -4.46, 34.16], [-2.87, -3.28, 32.94], [-6.77, 1.58, 32.91], [-0.98, -4.46, 31.65], [-1.1, -1.97, 31.63], [-6.67, 1.51, 30.35], [-2.77, -3.35, 30.36], [-1.13, -1.98, 29.1], [-0.98, -4.47, 29.1], [-2.92, -3.32, 27.76], [-6.81, 1.59, 27.77], [-1.01, -4.49, 26.61], [-1.2, -1.95, 26.58], [-7.08, 1.5, 25.19], [-2.8, -3.36, 25.14], [-4.67, -2.16, 36.67], [-4.82, 0.36, 36.67], [-2.95, -0.81, 35.46], [-6.47, -1.03, 35.55], [-4.83, 0.37, 34.18], [-4.71, -2.13, 34.16], [-6.6, -0.96, 32.94], [-3.04, -0.75, 32.91], [-4.71, -2.13, 31.65], [-4.82, 0.36, 31.63], [-2.95, -0.82, 30.34], [-6.49, -1.02, 30.36], [-4.83, 0.38, 29.09], [-4.72, -2.14, 29.05], [-6.58, -0.97, 27.77], [-3.08, -0.76, 27.76], [-4.69, -2.16, 26.43], [-4.86, 0.4, 26.6], [-3.11, -0.62, 25.11], [-6.06, -0.72, 24.96], [-2.49, 1.33, 36.67], [-3.27, -5.46, 36.67], [-1.4, -6.62, 35.46], [-4.3, 2.45, 35.55], [-3.28, -5.45, 34.18], [-2.53, 1.36, 34.16], [-4.42, 2.53, 32.94], [-1.49, -6.56, 32.91], [-2.53, 1.36, 31.65], [-3.27, -5.45, 31.63], [-1.38, -6.64, 30.36], [-4.32, 2.47, 30.36], [-3.26, -5.47, 29.07], [-2.54, 1.35, 29.07], [-4.41, 2.56, 27.75], [-1.48, -6.6, 27.81], [-2.51, 1.33, 26.51], [-3.19, -5.53, 26.35], [-1.09, -6.68, 25.31], [-4.52, 2.29, 25.18], [-6.22, 3.66, 36.67], [-7.0, -3.13, 36.67], [-5.13, -4.29, 35.46], [-0.57, 0.13, 35.55], [-7.01, -3.12, 34.18], [-6.26, 3.68, 34.16], [-0.69, 0.2, 32.94], [-5.22, -4.24, 32.91], [-6.26, 3.68, 31.65], [-7.0, -3.13, 31.63], [-5.11, -4.31, 30.34], [-0.59, 0.13, 30.36], [-6.99, -3.14, 29.11], [-6.28, 3.67, 29.04], [-0.7, 0.18, 27.79], [-5.21, -4.28, 27.74], [-6.3, 3.61, 26.39], [-6.96, -3.17, 26.6], [-5.21, -4.33, 25.12], [-1.26, -9.23, 25.16]], "largest_force_eV_per_A": 0.039}, "notes_on_the_results": {"warnings": ["Alone, the slab of NbBO₄ has rearranged, moving an atom of O by 1.4 Å. Its bare levels are that slab's, and the work is measured against it.", "The method joins the film to the table's slab again only where under 0.5 J/m² of work is left, so this joined cell is the search's own, and may not be the lowest. A lower one would have a higher work, and could have another line-up and dipole.", "The comparison with measurements had each search's own bare slabs and joined cell, so it doesn't test a work that is found this way."]}, "run_times": ["structure search with the learned potential PET-MAD and D3 (224 atoms): 622 s on 16 vCPUs (AMD EPYC).", "r²SCAN+rVV10 potentials and edges of a bulk crystal in our DFT code (12 atoms): 6 s on 16 vCPUs (AMD EPYC).", "HSE06 band edges of a bulk crystal in our DFT code (12 atoms): 11 s on 16 vCPUs (AMD EPYC).", "r²SCAN+rVV10 relaxation of a slab in our DFT code, 7 runs (80 to 224 atoms): 80 to 552 s each on 16 vCPUs (AMD EPYC, Intel Xeon).", "r²SCAN+rVV10 single point of a slab in our DFT code, 3 runs (224 atoms): 326 to 524 s each on 60 vCPUs (Intel Xeon).", "r²SCAN+rVV10 single point of a slab in our DFT code, 4 runs (80 to 144 atoms): 119 to 179 s each on 16 vCPUs (AMD EPYC, Intel Xeon).", "r²SCAN+rVV10 single point of the table's slab in our DFT code (144 atoms): 123 s on 16 vCPUs (Intel Xeon).", "HSE06 band edges of NbBO₄, at listed points and over the zone, in our DFT code (12 atoms): 21 s on 16 vCPUs (AMD EPYC)."]}